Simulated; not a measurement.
{"series": "Diffusion of Mo in place of Ti, with one Ti vacancy, along grain boundaries of TiSi2 (C54)", "what_changes": "the boundary", "about": "These values are gathered from the members' own records, and the series may have further members that aren't given here. A pair of members is compared in the methods that have both. The methods disagree on it if two put it in opposite orders, each by more than any stated margin, and it's otherwise too close to tell if one is within that margin. Signs are counted likewise. A percentage is null where the mean size is within the margin. Agreement between methods doesn't show that they're right.", "quantities": [{"quantity": "migration barrier in the easiest direction, in eV", "methods_and_checks": ["r²SCAN forms and saddles in the DFT code, from a learned potential's search, with the other methods as single points on those structures, scaled to their own lattices. They're at 0 K, with one defect in a small periodic cell. Each migration barrier counts from the lowest state in its own cell, so a boundary that binds the mover can have a higher one than the crystal and still carry more. A migration barrier leaves out the cost of forming the defect. Antisites weren't sought beside a guest, while one of the host's own defects stands for any small group that was found with that atom less or more. Too few measurements could be compared to pass or fail our migration barriers in conducting compounds. The mean error of r²SCAN was 1.56 eV for 3 loosely measured activation energies of guests in films of TiN (205% of their size, with all of ours too high). Such measurements disagree widely, and a film may have open gaps between its grains."], "members": [{"member": "(011) twin boundary", "r²SCAN": 4.44, "PBEsol": 4.44, "RPBE": 4.13}, {"member": "(131) twin boundary", "note": "For Mo in place of Ti, with one Ti vacancy, at the boundary: in this narrow cell it can travel through its periodic image, by a closed row of displaced atoms or by leaving a part of itself behind, which is no lone defect's route. Such forms, and the hops whose proposed paths do so, were set aside. At the boundary a lone Ti vacancy's lowest route passes through antisites in r²SCAN. Those weren't sought systematically beside the guest, so the guest's barrier may be too high, and its values don't compare with that vacancy's.", "r²SCAN": 4.71, "PBEsol": 4.59, "RPBE": 4.3}, {"member": "(113) twin boundary", "note": "For Mo in place of Ti, with one Ti vacancy, at the boundary: its route along [1-10] passes a form with an atom on another element's site, and such routes weren't sought systematically. For Mo in place of Ti, with one Ti vacancy, at the boundary: its highest hop along [1-10] moves 7 atoms at once, by 8.1 Å in all, in a cell only 8.3 Å wide, so its barrier may depend on that width. At the boundary a lone Ti vacancy's lowest route passes through antisites in r²SCAN. Those weren't sought systematically beside the guest, so the guest's barrier may be too high, and its values don't compare with that vacancy's.", "r²SCAN": 3.52, "PBEsol": 4.03, "RPBE": 3.47}], "agreement": {"margin": 0.05, "all methods": {"on_each_member's_sign": {"agree": 3, "disagree": 0}, "on_each_pair's_order": {"agree": 3, "disagree": 0}}, "PBEsol against r²SCAN": {"on_each_member's_sign": {"agree": 3, "disagree": 0}, "on_each_pair's_order": {"agree": 3, "disagree": 0}, "mean_difference": 0.13, "mean_absolute_difference_as_percent_of_the_mean_size": 5.0, "mean_absolute_difference_in_changes_between_members_as_percent_of_their_mean_size": 52.9}, "RPBE against r²SCAN": {"on_each_member's_sign": {"agree": 3, "disagree": 0}, "on_each_pair's_order": {"agree": 3, "disagree": 0}, "mean_difference": -0.257, "mean_absolute_difference_as_percent_of_the_mean_size": 6.1, "mean_absolute_difference_in_changes_between_members_as_percent_of_their_mean_size": 30.3}}}, {"quantity": "segregation energy of the lowest state, in eV (negative where it's bound)", "methods_and_checks": ["r²SCAN forms and saddles in the DFT code, from a learned potential's search, with the other methods as single points on those structures, scaled to their own lattices. They're at 0 K, with one defect in a small periodic cell. Each migration barrier counts from the lowest state in its own cell, so a boundary that binds the mover can have a higher one than the crystal and still carry more. A migration barrier leaves out the cost of forming the defect. Antisites weren't sought beside a guest, while one of the host's own defects stands for any small group that was found with that atom less or more. Too few measurements could be compared to pass or fail our migration barriers in conducting compounds. The mean error of r²SCAN was 1.56 eV for 3 loosely measured activation energies of guests in films of TiN (205% of their size, with all of ours too high). Such measurements disagree widely, and a film may have open gaps between its grains. "], "members": [{"member": "(011) twin boundary", "note": "For Mo in place of Ti, with one Ti vacancy, in the perfect crystal: its route in any direction passes a form with an atom on another element's site, and such routes weren't sought systematically.", "r²SCAN": -0.41, "PBEsol": -0.3, "RPBE": -0.33}, {"member": "(131) twin boundary", "note": "For Mo in place of Ti, with one Ti vacancy, at the boundary: in this narrow cell it can travel through its periodic image, by a closed row of displaced atoms or by leaving a part of itself behind, which is no lone defect's route. Such forms, and the hops whose proposed paths do so, were set aside. For Mo in place of Ti, with one Ti vacancy, in the perfect crystal: its route in any direction passes a form with an atom on another element's site, and such routes weren't sought systematically. At the boundary a lone Ti vacancy's lowest route passes through antisites in r²SCAN. Those weren't sought systematically beside the guest, so the guest's barrier may be too high, and its values don't compare with that vacancy's.", "r²SCAN": -1.11, "PBEsol": -1.05, "RPBE": -1.02}, {"member": "(113) twin boundary", "note": "For Mo in place of Ti, with one Ti vacancy, at the boundary: its route along [1-10] passes a form with an atom on another element's site, and such routes weren't sought systematically. For Mo in place of Ti, with one Ti vacancy, at the boundary: its highest hop along [1-10] moves 7 atoms at once, by 8.1 Å in all, in a cell only 8.3 Å wide, so its barrier may depend on that width. For Mo in place of Ti, with one Ti vacancy, in the perfect crystal: its route in any direction passes a form with an atom on another element's site, and such routes weren't sought systematically. At the boundary a lone Ti vacancy's lowest route passes through antisites in r²SCAN. Those weren't sought systematically beside the guest, so the guest's barrier may be too high, and its values don't compare with that vacancy's.", "r²SCAN": -1.47, "PBEsol": -1.51, "RPBE": -1.34}], "agreement": {"margin": 0.05, "all methods": {"on_each_member's_sign": {"agree": 3, "disagree": 0}, "on_each_pair's_order": {"agree": 3, "disagree": 0}}, "PBEsol against r²SCAN": {"on_each_member's_sign": {"agree": 3, "disagree": 0}, "on_each_pair's_order": {"agree": 3, "disagree": 0}, "mean_difference": 0.0433, "mean_absolute_difference_as_percent_of_the_mean_size": 7.0, "mean_absolute_difference_in_changes_between_members_as_percent_of_their_mean_size": 14.2}, "RPBE against r²SCAN": {"on_each_member's_sign": {"agree": 3, "disagree": 0}, "on_each_pair's_order": {"agree": 3, "disagree": 0}, "mean_difference": 0.1, "mean_absolute_difference_as_percent_of_the_mean_size": 10.0, "mean_absolute_difference_in_changes_between_members_as_percent_of_their_mean_size": 4.7}}}, {"quantity": "migration barrier in the easiest direction less the perfect crystal's, in eV", "methods_and_checks": ["r²SCAN forms and saddles in the DFT code, from a learned potential's search, with the other methods as single points on those structures, scaled to their own lattices. They're at 0 K, with one defect in a small periodic cell. Each migration barrier counts from the lowest state in its own cell, so a boundary that binds the mover can have a higher one than the crystal and still carry more. A migration barrier leaves out the cost of forming the defect. Antisites weren't sought beside a guest, while one of the host's own defects stands for any small group that was found with that atom less or more. Too few measurements could be compared to pass or fail our migration barriers in conducting compounds. The mean error of r²SCAN was 1.56 eV for 3 loosely measured activation energies of guests in films of TiN (205% of their size, with all of ours too high). Such measurements disagree widely, and a film may have open gaps between its grains."], "members": [{"member": "(011) twin boundary", "note": "For Mo in place of Ti, with one Ti vacancy, in the perfect crystal: its route in any direction passes a form with an atom on another element's site, and such routes weren't sought systematically.", "r²SCAN": -0.67, "PBEsol": -0.74, "RPBE": -0.57}, {"member": "(131) twin boundary", "note": "For Mo in place of Ti, with one Ti vacancy, at the boundary: in this narrow cell it can travel through its periodic image, by a closed row of displaced atoms or by leaving a part of itself behind, which is no lone defect's route. Such forms, and the hops whose proposed paths do so, were set aside. For Mo in place of Ti, with one Ti vacancy, in the perfect crystal: its route in any direction passes a form with an atom on another element's site, and such routes weren't sought systematically. At the boundary a lone Ti vacancy's lowest route passes through antisites in r²SCAN. Those weren't sought systematically beside the guest, so the guest's barrier may be too high, and its values don't compare with that vacancy's.", "r²SCAN": -0.39, "PBEsol": -0.58, "RPBE": -0.4}, {"member": "(113) twin boundary", "note": "For Mo in place of Ti, with one Ti vacancy, at the boundary: its route along [1-10] passes a form with an atom on another element's site, and such routes weren't sought systematically. For Mo in place of Ti, with one Ti vacancy, at the boundary: its highest hop along [1-10] moves 7 atoms at once, by 8.1 Å in all, in a cell only 8.3 Å wide, so its barrier may depend on that width. For Mo in place of Ti, with one Ti vacancy, in the perfect crystal: its route in any direction passes a form with an atom on another element's site, and such routes weren't sought systematically. At the boundary a lone Ti vacancy's lowest route passes through antisites in r²SCAN. Those weren't sought systematically beside the guest, so the guest's barrier may be too high, and its values don't compare with that vacancy's.", "r²SCAN": -1.59, "PBEsol": -1.15, "RPBE": -1.23}], "agreement": {"margin": 0.05, "all methods": {"on_each_member's_sign": {"agree": 3, "disagree": 0}, "on_each_pair's_order": {"agree": 3, "disagree": 0}}, "PBEsol against r²SCAN": {"on_each_member's_sign": {"agree": 3, "disagree": 0}, "on_each_pair's_order": {"agree": 3, "disagree": 0}, "mean_difference": 0.06, "mean_absolute_difference_as_percent_of_the_mean_size": 26.4, "mean_absolute_difference_in_changes_between_members_as_percent_of_their_mean_size": 52.5}, "RPBE against r²SCAN": {"on_each_member's_sign": {"agree": 3, "disagree": 0}, "on_each_pair's_order": {"agree": 3, "disagree": 0}, "mean_difference": 0.15, "mean_absolute_difference_as_percent_of_the_mean_size": 17.7, "mean_absolute_difference_in_changes_between_members_as_percent_of_their_mean_size": 30.8}}}, {"quantity": "activation energy of that mover's dilute flux in the easiest direction less the perfect crystal's, in eV (with the segregation energy counted)", "methods_and_checks": ["r²SCAN forms and saddles in the DFT code, from a learned potential's search, with the other methods as single points on those structures, scaled to their own lattices. They're at 0 K, with one defect in a small periodic cell. Each migration barrier counts from the lowest state in its own cell, so a boundary that binds the mover can have a higher one than the crystal and still carry more. A migration barrier leaves out the cost of forming the defect. Antisites weren't sought beside a guest, while one of the host's own defects stands for any small group that was found with that atom less or more. Too few measurements could be compared to pass or fail our migration barriers in conducting compounds. The mean error of r²SCAN was 1.56 eV for 3 loosely measured activation energies of guests in films of TiN (205% of their size, with all of ours too high). Such measurements disagree widely, and a film may have open gaps between its grains. "], "members": [{"member": "(011) twin boundary", "note": "For Mo in place of Ti, with one Ti vacancy, in the perfect crystal: its route in any direction passes a form with an atom on another element's site, and such routes weren't sought systematically.", "r²SCAN": -1.08, "PBEsol": -1.04, "RPBE": -0.9}, {"member": "(131) twin boundary", "note": "For Mo in place of Ti, with one Ti vacancy, at the boundary: in this narrow cell it can travel through its periodic image, by a closed row of displaced atoms or by leaving a part of itself behind, which is no lone defect's route. Such forms, and the hops whose proposed paths do so, were set aside. For Mo in place of Ti, with one Ti vacancy, in the perfect crystal: its route in any direction passes a form with an atom on another element's site, and such routes weren't sought systematically. At the boundary a lone Ti vacancy's lowest route passes through antisites in r²SCAN. Those weren't sought systematically beside the guest, so the guest's barrier may be too high, and its values don't compare with that vacancy's.", "r²SCAN": -1.5, "PBEsol": -1.63, "RPBE": -1.42}, {"member": "(113) twin boundary", "note": "For Mo in place of Ti, with one Ti vacancy, at the boundary: its route along [1-10] passes a form with an atom on another element's site, and such routes weren't sought systematically. For Mo in place of Ti, with one Ti vacancy, at the boundary: its highest hop along [1-10] moves 7 atoms at once, by 8.1 Å in all, in a cell only 8.3 Å wide, so its barrier may depend on that width. For Mo in place of Ti, with one Ti vacancy, in the perfect crystal: its route in any direction passes a form with an atom on another element's site, and such routes weren't sought systematically. At the boundary a lone Ti vacancy's lowest route passes through antisites in r²SCAN. Those weren't sought systematically beside the guest, so the guest's barrier may be too high, and its values don't compare with that vacancy's.", "r²SCAN": -3.06, "PBEsol": -2.66, "RPBE": -2.58}], "agreement": {"margin": 0.05, "all methods": {"on_each_member's_sign": {"agree": 3, "disagree": 0}, "on_each_pair's_order": {"agree": 3, "disagree": 0}}, "PBEsol against r²SCAN": {"on_each_member's_sign": {"agree": 3, "disagree": 0}, "on_each_pair's_order": {"agree": 3, "disagree": 0}, "mean_difference": 0.103, "mean_absolute_difference_as_percent_of_the_mean_size": 10.1, "mean_absolute_difference_in_changes_between_members_as_percent_of_their_mean_size": 26.8}, "RPBE against r²SCAN": {"on_each_member's_sign": {"agree": 3, "disagree": 0}, "on_each_pair's_order": {"agree": 3, "disagree": 0}, "mean_difference": 0.247, "mean_absolute_difference_as_percent_of_the_mean_size": 13.1, "mean_absolute_difference_in_changes_between_members_as_percent_of_their_mean_size": 20.2}}}]}